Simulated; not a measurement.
{"material": "Fd-3m ZrMo₂(111) on P2₁/m TiS₃(10-1)", "family": "metals on semiconductors and insulators", "design": {"substrate": "TiS3", "film": "ZrMo2", "fit": 1}, "method": "One abrupt interface between two stoichiometric slabs in vacuum, at 0 K, with the film strained to the substrate. Indices are on the axes of each space group's standard setting. Each crystal was relaxed beforehand in r²SCAN+rVV10 in VASP. The learned potential PET-MAD ranked its faces and endings, and with D3 chose the arrangement, and but for magnetic metals and some other magnets set the film's thinning and inner displacements and each slab's far face, which DFT holds as they are. r²SCAN+rVV10 in our DFT code (PAW, 480 eV, dipole correction) relaxed up to 6 Å on each side of the interface, and the same atoms of each slab alone, for up to three pairs of endings. The values are those of the pair with the highest work of separation less the cost of its two cuts, which is the potential's less what the bare slabs gain in DFT. Band edges are those of the unstrained bulk crystals in HSE06, plus any spin–orbit shift from r²SCAN in VASP, lined up by the atoms' potentials in each slab's middle, and followed to the interface along any field there.", "check_against_measurements": {"summary": "The barriers were compared with published measurements on 249 pairs, whatever face was measured and with a pair's two barriers related by its measured gap, and were 0.45 eV off for electrons and 0.53 for holes (root mean square), with the largest misses on wide gaps. Their differences between two substrates under one metal beat predicting none, though for electrons only narrowly without the gaps of over 5 eV, but those between two metals on one substrate didn't: they were 0.44 eV off against 0.38, though 70% of those measured at 0.2 eV or more had the right sign. The works were compared with those of 62 pairs, mostly from liquid drops on ceramics or glass and then raised by 28% (the median by which the solid metals' calculated surface energies exceed their liquids' measured surface tensions), and were 0.76 J/m² too high on average, most of all on nitrides, SiC and diamond, and their differences were worse than predicting none (1.04 against 0.54 J/m²). The dipole is unchecked. Where two metals' barriers were calculated to differ by 0.65 eV or more, the measured difference was typically a third of that, so a ranking of metals is the calculation's, and may not hold in real contacts. The 25 electron barriers that were calculated at 0.6 eV or less, with 1.5 eV or more for holes, were 0.5 eV too low on average. About a fifth of the library was added after this comparison: most of its magnets, ordered alloys and semimetals, every crystal of over 24 atoms, and those with Pr, Nd or a noble gas. Eleven electron barriers with those metals, seven of them Cr's, were then 0.77 eV off, or 0.43 without Cr on BN, which was 2.2 eV too low. Three more were stopped unfinished.", "properties": {"electron barrier": {"bar": "missed, with an error in a change of substrate of 0.63 eV, against a bar of 0.40 and 1.31 for predicting no change", "least_change_taken_as_resolved": "0.65 eV"}, "hole barrier": {"bar": "missed, with an error in a change of substrate of 0.80 eV, against a bar of 0.40 and 1.71 for predicting no change", "least_change_taken_as_resolved": "0.8 eV"}}, "failed": {"a barrier's change between two metals on one substrate": "an error of 0.44 eV, against a bar of 0.40 and 0.38 for predicting no change", "work of separation": "an error in a change of 1.04 J/m², against a bar of 0.45 and 0.54 for predicting no change"}}, "known_limit": "Against measurements of liquid metals on crystals with a gap, this method's works of separation did worse than predicting no change. They are those of ideal, clean faces, and can be many times the measured ones, above all on diamond, SiC and nitrides.", "warnings": ["Nothing tests how far the two crystals would react in time, or whether this interface could be grown. Other faces, endings or oxygen contents can give very different values."], "caution": "Some of these results are doubtful; see the notes after them.", "substrate": {"formula": "TiS3", "space_group": "P2_1/m", "lattice_lengths_A": [4.988, 3.403, 8.81], "face": "(10-1)", "cells_in_the_ending": 1, "outer_planes_before_relaxing": "S, S₂ at 0.4 Å, Ti at 0.7 Å, Ti at 1.9 Å", "on_the_relaxed_bare_face": "each element's outermost atom lies at a depth of 0.0 Å for S and 0.8 Å for Ti", "hse06_gap_eV": 1.09, "r2scan_rvv10_gap_without_spin_orbit_coupling_eV": 0.49, "spin_orbit_coupling_included": false, "bare_ionisation_energy_eV": 5.72, "bare_electron_affinity_eV": 4.63}, "film": {"formula": "ZrMo2", "space_group": "Fd-3m", "lattice_lengths_A": [7.587, 7.587, 7.587], "face": "(111)", "cells_in_the_ending": 1, "outer_planes_before_relaxing": "Zr, Mo at 0.5 Å, Zr at 1.1 Å, Mo₃ at 2.7 Å", "on_the_relaxed_bare_face": "each element's outermost atom lies at a depth of 0.0 Å for Zr and 0.5 Å for Mo", "note": "The lattice lengths are the unstrained crystal's, and the bare levels the strained film's.", "bare_work_function_eV": 3.58}, "fit": "4 cells of ZrMo₂(111) on 3 of TiS₃(10-1), with [1-21] along [101], in 97.5 Å² and 192 atoms; the film is strained by +2.8% and −4.9% in the plane and +1.0% along its normal", "values": {"electron_barrier_eV": 0.2, "hole_barrier_eV": 0.89, "work_of_separation_J_per_m2": 3.99, "shortest_distance_across_A": 2.28, "interface_dipole_eV": -1.24}, "standard_errors": {"electron_barrier_eV": 0.2, "hole_barrier_eV": 0.2, "interface_dipole_eV": 0.2}, "definitions": {"electron_barrier_eV": "The substrate's conduction edge less the Fermi level.", "hole_barrier_eV": "The Fermi level less the substrate's valence edge.", "work_of_separation_J_per_m2": "The energy to part the interface into two relaxed slabs, with the film still strained.", "shortest_distance_across_A": "The shortest distance between an atom of the substrate and one of the film.", "interface_dipole_eV": "How far joining raises the film's levels against the substrate's, from where a common vacuum level puts them.", "standard_errors": "Rough allowances for tied endings, a field in a slab, charge in r²SCAN's bands or a semimetal's gap on the k-mesh. They aren't statistical, and leave out the method's own error."}, "search": ["the learned potential PET-MAD, with D3's dispersion, relaxed 48 placings of 3 pairs of endings, and has a work of separation of 4.03 J/m² for this one", "TiS₃ ends, before relaxing and in one cell of its face, in S, S₂ at 0.4 Å, Ti at 0.7 Å, Ti at 1.9 Å", "ZrMo₂ ends, before relaxing and in one cell of its face, in Zr, Mo at 0.5 Å, Zr at 1.1 Å, Mo₃ at 2.7 Å"], "other_endings": ["in the same DFT with ZrMo₂ ending in Mo₃, Zr at 1.6 Å, Mo at 2.2 Å, Zr at 2.7 Å, which ranks 0.25 J/m² behind: electron barrier 0.27 eV, hole barrier 0.82 eV, dipole −0.11 eV and work of separation 3.66 J/m², with a bare work function of 4.79 eV for ZrMo₂ and Mo–S nearest across (its joined cell's furthest atom, of S, moved 3.07 Å; less sure, for charge in r²SCAN's own bands, a rearranged joined cell and the start of a reaction or of mixing)", "in the same DFT with ZrMo₂ ending in Zr, Mo₃ at 1.6 Å, which ranks 0.53 J/m² behind: electron barrier 0.20 eV, hole barrier 0.88 eV, dipole −1.88 eV and work of separation 3.51 J/m², with a bare work function of 2.95 eV for ZrMo₂ and Mo–S nearest across (its joined cell's furthest atom, of S, moved 2.40 Å; less sure, for charge in r²SCAN's own bands, a rearranged joined cell and the start of a reaction or of mixing)"], "bonding": "shortest distance across 2.28 Å (Mo–S, the film's atom first); contacts within 1.17 times their covalent radii and 0.7 Å of both atoms' shortest: Mo–S 7.2 per nm² at 2.28–2.53 Å, Zr–S 21.5 per nm² at 2.38–2.97 Å", "structure": {"cell_A": [[0.0, 9.548, 0.0], [-10.209, 0.0, 0.0], [0.0, 0.0, 48.0]], "symbols": "S S S Ti Ti S S S S S S Ti Ti S S S S S S Ti Ti S S S S S S Ti Ti S S S S S S Ti Ti S S S S S S Ti Ti S S S S S S Ti Ti S S S S S S Ti Ti S S S S S S Ti Ti S S S S S S Ti Ti S S S S S S Ti Ti S S S S S S Ti Ti S S S S S S Ti Ti S S S S S S Ti Ti S S S S S S Ti Ti S S S Mo Mo Mo Zr Mo Zr Mo Mo Mo Zr Mo Zr Mo Mo Mo Zr Mo Zr Mo Mo Mo Zr Mo Zr Mo Mo Mo Zr Mo Zr Mo Mo Mo Zr Mo Zr Mo Mo Mo Zr Mo Zr Mo Mo Mo Zr Mo Zr Mo Mo Mo Zr Mo Zr Mo Mo Mo Zr Mo Zr Mo Mo Mo Zr Mo Zr Mo Mo Mo Zr Mo Zr", "substrate_atoms": 120, "positions_from_the_learned_potential_A": [[-5.95, 6.17, 6.52], [-5.96, 2.99, 6.7], [-4.25, 8.89, 6.84], [-4.25, 4.7, 7.37], [-5.96, 7.97, 8.39], [-5.95, 3.48, 8.7], [-4.25, 0.2, 8.69], [-4.25, 6.39, 9.19], [-5.96, 8.18, 11.06], [-5.96, 4.79, 11.44], [-4.25, 1.44, 11.45], [-4.25, 6.56, 11.78], [-5.96, 0.46, 12.98], [-5.96, 5.58, 13.31], [-4.25, 2.24, 13.32], [-4.25, 8.39, 13.69], [-5.96, 0.65, 15.62], [-5.96, 6.8, 16.0], [-4.25, 3.46, 16.01], [-4.25, 8.57, 16.34], [-5.96, 2.47, 17.54], [-5.96, 7.59, 17.87], [-4.25, 4.25, 17.88], [-4.25, 0.85, 18.26], [-5.96, 2.66, 20.19], [-5.96, 8.81, 20.57], [-4.25, 5.47, 20.58], [-4.25, 1.04, 20.9], [-5.96, 4.49, 22.11], [-5.96, 0.06, 22.43], [-4.25, 6.26, 22.44], [-4.26, 2.79, 22.75], [-5.87, 4.73, 24.82], [-5.95, 1.51, 25.78], [-4.28, 7.41, 26.43], [-4.25, 2.86, 25.05], [-6.2, 6.14, 26.67], [-7.4, 1.4, 28.98], [-5.78, 6.2, 29.1], [-4.06, 3.37, 28.86], [-2.55, 6.17, 6.52], [-2.56, 2.99, 6.7], [-0.85, 8.89, 6.84], [-0.85, 4.7, 7.37], [-2.55, 7.97, 8.39], [-2.55, 3.48, 8.7], [-0.85, 0.2, 8.69], [-0.85, 6.39, 9.19], [-2.55, 8.18, 11.06], [-2.55, 4.79, 11.44], [-0.85, 1.44, 11.45], [-0.85, 6.56, 11.78], [-2.55, 0.46, 12.98], [-2.55, 5.58, 13.31], [-0.85, 2.24, 13.32], [-0.85, 8.39, 13.69], [-2.55, 0.65, 15.62], [-2.55, 6.8, 16.0], [-0.85, 3.46, 16.01], [-0.85, 8.57, 16.34], [-2.55, 2.47, 17.54], [-2.55, 7.59, 17.87], [-0.85, 4.25, 17.88], [-0.85, 0.85, 18.26], [-2.55, 2.66, 20.19], [-2.55, 8.81, 20.57], [-0.85, 5.47, 20.58], [-0.85, 1.04, 20.9], [-2.55, 4.49, 22.11], [-2.55, 0.06, 22.43], [-0.85, 6.26, 22.44], [-0.85, 2.84, 22.82], [-2.64, 4.7, 24.74], [-2.53, 1.49, 25.69], [-0.78, 7.6, 25.89], [-0.84, 2.98, 25.26], [-2.33, 6.18, 26.53], [-3.16, 0.48, 28.85], [-2.53, 6.26, 28.98], [-0.88, 4.34, 27.33], [-9.36, 6.17, 6.52], [-9.36, 2.99, 6.7], [-7.66, 8.89, 6.84], [-7.66, 4.7, 7.37], [-9.36, 7.97, 8.39], [-9.36, 3.48, 8.7], [-7.66, 0.2, 8.69], [-7.65, 6.39, 9.19], [-9.36, 8.18, 11.06], [-9.36, 4.79, 11.44], [-7.66, 1.44, 11.45], [-7.66, 6.56, 11.78], [-9.36, 0.46, 12.98], [-9.36, 5.58, 13.31], [-7.66, 2.24, 13.32], [-7.66, 8.39, 13.69], [-9.36, 0.65, 15.62], [-9.36, 6.8, 16.0], [-7.66, 3.46, 16.01], [-7.66, 8.57, 16.34], [-9.36, 2.47, 17.54], [-9.36, 7.59, 17.87], [-7.66, 4.25, 17.88], [-7.66, 0.85, 18.26], [-9.36, 2.66, 20.19], [-9.36, 8.81, 20.57], [-7.66, 5.47, 20.58], [-7.66, 1.04, 20.9], [-9.36, 4.49, 22.11], [-9.36, 0.06, 22.43], [-7.66, 6.26, 22.44], [-7.64, 2.85, 22.85], [-9.34, 4.74, 24.66], [-9.34, 1.52, 25.74], [-7.74, 7.67, 26.24], [-7.64, 3.02, 25.34], [-9.39, 6.02, 26.61], [-0.17, 1.57, 29.01], [-9.69, 6.82, 28.98], [-7.71, 4.35, 27.49], [-7.68, 5.75, 41.48], [-5.03, 6.16, 41.47], [-6.69, 8.42, 41.47], [-3.94, 8.37, 39.93], [-6.49, 6.78, 39.39], [-3.94, 5.19, 38.82], [-5.21, 7.59, 37.18], [-2.66, 7.58, 37.18], [-6.48, 5.19, 37.18], [-3.93, 5.2, 35.52], [-3.92, 8.37, 34.95], [-6.5, 6.79, 34.48], [-2.65, 9.12, 32.74], [-5.16, 9.11, 32.85], [-3.92, 6.72, 32.8], [-6.58, 6.8, 31.37], [-1.5, 0.38, 30.53], [-4.12, 8.13, 29.94], [-2.58, 5.75, 41.48], [-10.14, 6.16, 41.47], [-1.59, 8.42, 41.47], [-9.04, 8.37, 39.93], [-1.38, 6.78, 39.39], [-9.04, 5.19, 38.82], [-0.11, 7.59, 37.18], [-7.77, 7.58, 37.18], [-1.38, 5.19, 37.18], [-9.04, 5.2, 35.52], [-9.05, 8.41, 34.97], [-1.37, 6.8, 34.41], [-7.76, 9.22, 32.8], [-0.1, 9.22, 32.76], [-9.07, 6.84, 32.8], [-1.29, 6.86, 31.07], [-6.3, 0.4, 30.73], [-8.99, 8.93, 29.95], [-0.03, 0.97, 41.48], [-7.59, 1.38, 41.47], [-9.25, 3.65, 41.47], [-6.49, 3.6, 39.93], [-9.04, 2.0, 39.39], [-6.49, 0.42, 38.82], [-7.76, 2.81, 37.18], [-5.22, 2.8, 37.18], [-9.03, 0.42, 37.18], [-6.49, 0.42, 35.52], [-6.47, 3.62, 34.95], [-9.04, 2.05, 34.42], [-5.21, 4.38, 32.76], [-7.77, 4.43, 32.78], [-6.46, 2.04, 32.75], [-9.01, 2.13, 31.14], [-4.01, 5.13, 30.51], [-6.51, 3.67, 29.83], [-5.13, 0.97, 41.48], [-2.48, 1.38, 41.47], [-4.14, 3.65, 41.47], [-1.39, 3.6, 39.93], [-3.94, 2.0, 39.39], [-1.38, 0.42, 38.82], [-2.66, 2.81, 37.18], [-0.11, 2.8, 37.18], [-3.93, 0.42, 37.18], [-1.38, 0.42, 35.52], [-1.38, 3.63, 34.92], [-3.92, 2.01, 34.39], [-0.1, 4.44, 32.69], [-2.65, 4.38, 32.7], [-1.39, 2.04, 32.71], [-3.94, 1.93, 30.99], [-9.07, 5.19, 30.55], [-1.43, 3.69, 29.85]], "relaxed_positions_A": [[-5.95, 6.17, 6.52], [-5.96, 2.99, 6.7], [-4.25, 8.89, 6.84], [-4.25, 4.7, 7.37], [-5.96, 7.97, 8.39], [-5.95, 3.48, 8.7], [-4.25, 0.2, 8.69], [-4.25, 6.39, 9.19], [-5.96, 8.18, 11.06], [-5.96, 4.79, 11.44], [-4.25, 1.44, 11.45], [-4.25, 6.56, 11.78], [-5.96, 0.46, 12.98], [-5.96, 5.58, 13.31], [-4.25, 2.24, 13.32], [-4.25, 8.39, 13.69], [-5.96, 0.65, 15.62], [-5.96, 6.8, 16.0], [-4.25, 3.46, 16.01], [-4.25, 8.57, 16.34], [-5.96, 2.47, 17.54], [-5.96, 7.59, 17.87], [-4.25, 4.25, 17.88], [-4.25, 0.85, 18.26], [-5.96, 2.66, 20.19], [-5.96, 8.81, 20.57], [-4.25, 5.47, 20.58], [-4.25, 1.04, 20.9], [-5.96, 4.49, 22.11], [-5.96, 0.06, 22.43], [-4.25, 6.26, 22.44], [-4.26, 2.78, 22.72], [-5.89, 4.68, 24.79], [-5.93, 1.49, 25.77], [-4.26, 7.37, 26.27], [-4.25, 2.86, 25.03], [-6.17, 6.15, 26.66], [-7.44, 1.39, 28.96], [-5.78, 6.22, 29.06], [-4.06, 3.37, 28.86], [-2.55, 6.17, 6.52], [-2.56, 2.99, 6.7], [-0.85, 8.89, 6.84], [-0.85, 4.7, 7.37], [-2.55, 7.97, 8.39], [-2.55, 3.48, 8.7], [-0.85, 0.2, 8.69], [-0.85, 6.39, 9.19], [-2.55, 8.18, 11.06], [-2.55, 4.79, 11.44], [-0.85, 1.44, 11.45], [-0.85, 6.56, 11.78], [-2.55, 0.46, 12.98], [-2.55, 5.58, 13.31], [-0.85, 2.24, 13.32], [-0.85, 8.39, 13.69], [-2.55, 0.65, 15.62], [-2.55, 6.8, 16.0], [-0.85, 3.46, 16.01], [-0.85, 8.57, 16.34], [-2.55, 2.47, 17.54], [-2.55, 7.59, 17.87], [-0.85, 4.25, 17.88], [-0.85, 0.85, 18.26], [-2.55, 2.66, 20.19], [-2.55, 8.81, 20.57], [-0.85, 5.47, 20.58], [-0.85, 1.04, 20.9], [-2.55, 4.49, 22.11], [-2.55, 0.06, 22.43], [-0.85, 6.26, 22.44], [-0.85, 2.83, 22.79], [-2.61, 4.67, 24.71], [-2.55, 1.45, 25.65], [-0.75, 7.57, 25.82], [-0.85, 2.96, 25.28], [-2.3, 6.17, 26.53], [-3.24, 0.49, 28.81], [-2.52, 6.3, 28.96], [-0.87, 4.32, 27.32], [-9.36, 6.17, 6.52], [-9.36, 2.99, 6.7], [-7.66, 8.89, 6.84], [-7.66, 4.7, 7.37], [-9.36, 7.97, 8.39], [-9.36, 3.48, 8.7], [-7.66, 0.2, 8.69], [-7.65, 6.39, 9.19], [-9.36, 8.18, 11.06], [-9.36, 4.79, 11.44], [-7.66, 1.44, 11.45], [-7.66, 6.56, 11.78], [-9.36, 0.46, 12.98], [-9.36, 5.58, 13.31], [-7.66, 2.24, 13.32], [-7.66, 8.39, 13.69], [-9.36, 0.65, 15.62], [-9.36, 6.8, 16.0], [-7.66, 3.46, 16.01], [-7.66, 8.57, 16.34], [-9.36, 2.47, 17.54], [-9.36, 7.59, 17.87], [-7.66, 4.25, 17.88], [-7.66, 0.85, 18.26], [-9.36, 2.66, 20.19], [-9.36, 8.81, 20.57], [-7.66, 5.47, 20.58], [-7.66, 1.04, 20.9], [-9.36, 4.49, 22.11], [-9.36, 0.06, 22.43], [-7.66, 6.26, 22.44], [-7.64, 2.84, 22.82], [-9.33, 4.68, 24.65], [-9.34, 1.46, 25.64], [-7.72, 7.66, 26.19], [-7.65, 2.98, 25.34], [-9.36, 6.02, 26.62], [-0.2, 1.56, 28.97], [-9.67, 6.81, 28.98], [-7.7, 4.35, 27.48], [-7.69, 5.74, 41.48], [-5.04, 6.15, 41.47], [-6.7, 8.41, 41.47], [-3.95, 8.37, 39.94], [-6.5, 6.77, 39.39], [-3.95, 5.18, 38.82], [-5.22, 7.58, 37.18], [-2.67, 7.57, 37.18], [-6.49, 5.19, 37.18], [-3.94, 5.19, 35.52], [-3.93, 8.36, 34.95], [-6.52, 6.8, 34.45], [-2.65, 9.12, 32.7], [-5.19, 9.12, 32.8], [-3.93, 6.74, 32.78], [-6.59, 6.81, 31.33], [-1.53, 0.39, 30.49], [-4.08, 8.14, 29.98], [-2.59, 5.74, 41.48], [-10.15, 6.15, 41.47], [-1.6, 8.41, 41.47], [-9.05, 8.37, 39.94], [-1.39, 6.77, 39.39], [-9.05, 5.18, 38.82], [-0.12, 7.58, 37.18], [-7.78, 7.57, 37.18], [-1.38, 5.19, 37.18], [-9.05, 5.19, 35.52], [-9.05, 8.4, 34.96], [-1.37, 6.78, 34.38], [-7.78, 9.24, 32.77], [-0.11, 9.24, 32.71], [-9.06, 6.84, 32.75], [-1.27, 6.85, 31.06], [-6.33, 0.41, 30.7], [-9.04, 8.97, 29.87], [-0.04, 0.96, 41.48], [-7.6, 1.37, 41.47], [-9.26, 3.64, 41.47], [-6.5, 3.59, 39.94], [-9.05, 1.99, 39.39], [-6.5, 0.41, 38.82], [-7.77, 2.81, 37.18], [-5.22, 2.79, 37.18], [-9.04, 0.41, 37.18], [-6.5, 0.41, 35.52], [-6.49, 3.6, 34.95], [-9.06, 2.05, 34.4], [-5.24, 4.38, 32.74], [-7.78, 4.42, 32.72], [-6.46, 2.05, 32.73], [-9.03, 2.14, 31.12], [-3.99, 5.16, 30.51], [-6.5, 3.7, 29.81], [-5.14, 0.96, 41.48], [-2.49, 1.37, 41.47], [-4.15, 3.64, 41.47], [-1.4, 3.59, 39.94], [-3.95, 1.99, 39.39], [-1.39, 0.41, 38.82], [-2.67, 2.81, 37.18], [-0.12, 2.79, 37.18], [-3.94, 0.41, 37.18], [-1.39, 0.41, 35.52], [-1.39, 3.61, 34.93], [-3.94, 2.01, 34.37], [-0.12, 4.41, 32.68], [-2.66, 4.38, 32.68], [-1.42, 2.02, 32.71], [-3.94, 1.93, 31.0], [-9.04, 5.14, 30.53], [-1.46, 3.67, 29.83]], "largest_force_eV_per_A": 0.024}, "notes_on_the_results": {"warnings": ["The Fermi level has reached r²SCAN's own conduction band, whose carriers hold it back, so the barriers are less sure. The edges are read just behind the relaxed atoms.", "The joined cell has rearranged, moving an atom of S in TiS₃ by 3.3 Å, and another search could end elsewhere.", "The crystals have begun to react or mix, and the values include that. These atoms have lost at least half of their shortest bonds to their own crystal, and are bonded to the other: 4 S of TiS₃ (from S to Mo), 2 S of TiS₃ (from S to Zr) and 1 S of TiS₃ (from Ti to Mo)."]}, "run_times": ["structure search with the learned potential PET-MAD and D3 (192 atoms): 732 s on 16 vCPUs (AMD EPYC).", "r²SCAN+rVV10 potentials and edges of a bulk crystal in our DFT code (8 atoms): 4 s on 16 vCPUs (AMD EPYC).", "HSE06 band edges of a bulk crystal in our DFT code (8 atoms): 6 s on 16 vCPUs (AMD EPYC).", "r²SCAN+rVV10 relaxation of a slab in our DFT code, 8 runs (72 to 192 atoms): 116 to 2,241 s each on 16 vCPUs (AMD EPYC, Intel Xeon).", "r²SCAN+rVV10 single point of a slab in our DFT code, 3 runs (192 atoms): 263 to 865 s each on 60 vCPUs (AMD EPYC, Intel Xeon).", "r²SCAN+rVV10 single point of a slab in our DFT code, 4 runs (72 to 120 atoms): 108 to 190 s each on 16 vCPUs (AMD EPYC)."]}